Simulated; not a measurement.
{"series": "Wet etching by H₃O⁺ (hydrolysis), with 6 further water molecules: SiF₃ bound to SiH₃ through a bridge", "what_changes": "the bridge", "about": "These values are gathered from the members' own records, and the series may have further members that aren't given here. A pair of members is compared in the methods that have both. The methods disagree on it if two put it in opposite orders, each by more than any stated margin, and it's otherwise too close to tell if one is within that margin. Signs are counted likewise. A percentage is null where the mean size is within the margin. Agreement between methods doesn't show that they're right.", "quantities": [{"quantity": "the free-energy barrier at 25 °C, in kJ/mol, as the largest rise from the separate reactants, their complex or an intermediate", "methods_and_checks": ["Each cluster is a free molecule, whose name gives the bond that breaks after a dash, or as atoms 1 and 2 of its SMILES, and one step's rate isn't a film's etch rate. The functionals' values are def2-TZVPD single points by PySCF 2.15.1, in SMD water unless another continuum is named, on B3LYP-D4's structures, which a learned potential proposed, and with B3LYP-D4's vibrations. Any CCSD(T) is Psi4 1.11's DLPNO, with MP2's correction to the basis limit and ωB97M-V's solvation. The separate reactants are the cluster alone, and the etchant with its waters, each at 1 mol/L but for water, which is pure. Every method's barrier is along the path whose top is the lowest found by ωB97M-V, though it may start from a minimum beside that path, and every method's highest free energy is on that same path, which needn't be the lowest by the other methods. These calculations missed their check against measurements. ωB97M-V's barriers are 13 kJ/mol (17%) off on average for molecules in water, and order 49 of 53 clearly different pairs rightly, but its differences are about as far off as the measured ones are large. Against films' etch rates it's 27 kJ/mol (30%) off for Si, Ge and their compounds, and 44 (54%) too low for metals' oxides. It orders only 24 of 35 clear pairs of films rightly, and wrongly makes nitride faster than silica in dilute HF, and Ge slower than Si in H₂O₂.", {"for": ["SiF₃–OSiH₃", "SiF₃–N(SiH₃)₂"], "about": "H₃O⁺ has to stay beside the bond, and one of its own few waters attacks, so its barrier is probably higher than in a bath. "}, "Water's own path also runs in such a bath, so a barrier above water's doesn't mean that this etchant slows the step."], "members": [{"member": "SiF₃–OSiH₃", "note": "Associative. Its record lists a doubt.", "PBE0-D3(BJ)": 43.0, "r²SCAN-D4": 38.8, "LC-ωPBE-D3(BJ)": 50.4, "ωB97M-V in C-PCM": 59.4}, {"member": "SiF₃–NHSiH₃", "note": "Associative.", "ωB97M-V": 40.2, "PBE0-D3(BJ)": 40.7, "r²SCAN-D4": 35.0, "LC-ωPBE-D3(BJ)": 45.1, "ωB97M-V in C-PCM": 49.8}, {"member": "SiF₃–N(SiH₃)₂", "note": "Associative.", "PBE0-D3(BJ)": 44.7, "r²SCAN-D4": 39.5, "LC-ωPBE-D3(BJ)": 46.7, "ωB97M-V in C-PCM": 55.9}]}, {"quantity": "the path's highest free energy above the separate reactants at 25 °C, in kJ/mol", "methods_and_checks": ["Each cluster is a free molecule, whose name gives the bond that breaks after a dash, or as atoms 1 and 2 of its SMILES, and one step's rate isn't a film's etch rate. The functionals' values are def2-TZVPD single points by PySCF 2.15.1, in SMD water unless another continuum is named, on B3LYP-D4's structures, which a learned potential proposed, and with B3LYP-D4's vibrations. Any CCSD(T) is Psi4 1.11's DLPNO, with MP2's correction to the basis limit and ωB97M-V's solvation. The separate reactants are the cluster alone, and the etchant with its waters, each at 1 mol/L but for water, which is pure. Every method's barrier is along the path whose top is the lowest found by ωB97M-V, though it may start from a minimum beside that path, and every method's highest free energy is on that same path, which needn't be the lowest by the other methods. These calculations missed their check against measurements. ωB97M-V's barriers are 13 kJ/mol (17%) off on average for molecules in water, and order 49 of 53 clearly different pairs rightly, but its differences are about as far off as the measured ones are large. Against films' etch rates it's 27 kJ/mol (30%) off for Si, Ge and their compounds, and 44 (54%) too low for metals' oxides. It orders only 24 of 35 clear pairs of films rightly, and wrongly makes nitride faster than silica in dilute HF, and Ge slower than Si in H₂O₂.", {"for": ["SiF₃–OSiH₃", "SiF₃–N(SiH₃)₂"], "about": "H₃O⁺ has to stay beside the bond, and one of its own few waters attacks, so its barrier is probably higher than in a bath. "}, "Water's own path also runs in such a bath, so a barrier above water's doesn't mean that this etchant slows the step."], "members": [{"member": "SiF₃–OSiH₃", "PBE0-D3(BJ)": 43.0, "r²SCAN-D4": 38.8, "LC-ωPBE-D3(BJ)": 50.4, "ωB97M-V in C-PCM": 59.4}, {"member": "SiF₃–NHSiH₃", "ωB97M-V": 40.2, "PBE0-D3(BJ)": 40.7, "r²SCAN-D4": 35.0, "LC-ωPBE-D3(BJ)": 45.1, "ωB97M-V in C-PCM": 49.8}, {"member": "SiF₃–N(SiH₃)₂", "PBE0-D3(BJ)": 44.7, "r²SCAN-D4": 39.5, "LC-ωPBE-D3(BJ)": 46.7, "ωB97M-V in C-PCM": 55.9}]}]}